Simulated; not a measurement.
{"reaction": "Hf(CH3O)3Cp + SiH3NHSiH3 → Hf(N(SiH3)2)(CH3O)2Cp + CH3OH", "site": "SiH3NHSiH3 stands for an imide bridge. The surface is silicon nitride.", "what": "Exchange. It breaks Hf–O and H–N, and makes Hf–N and H–O.", "abbreviations": {"Cp": "cyclopentadienyl, C5H5"}, "about": "In area-selective deposition, unwanted growth often starts at a few sites or flaws of the surface that should stay bare. This is one first reaction at such a site, of a precursor, a fragment of one, an inhibitor, a co-reactant or a by-product. The second reactant is a small molecule that stands for one site of a surface, and its other groups only cap the bonds that would go on into the solid. It's free in the gas, so it lacks the solid's stiffness, crowding and neighbouring sites, and a cap that bends round and binds can set a value or a trend. Each molecule is taken as a monomer, though some dimerise, as many of Al's do. The entropies and rates are those of two free molecules, so they don't give a chance of sticking to a surface. The reaction was listed by rule, so the same pair may react faster in another way, and its molecules may never have been made. A complex may be held by a cap, and needn't be the lowest. Formulas show which atoms were joined at the start, and no multiple bonds.", "method": {"program": "PySCF 2.15.1, in Gaussian basis sets with density fitting. Elements beyond Kr have scalar-relativistic core potentials, and lighter ones no relativity.", "search": "The learned potential OrbMol-v2 searched each molecule's shapes, conformers and spins. It sought the path from random guesses with the bonds half made, and by drawing the free molecules together, and followed each saddle down on both sides. Isomers of one complex are taken to interconvert freely.", "structures": "The lowest few forms of each molecule and the lowest path's saddles were relaxed in ωB97X-D3(BJ), in def2-TZVP with def2-SVP on C and H. So were that path's intermediates, and the reactants' complex and the deepest one where the potential binds them by over 34 kJ/mol, in one whole spin. That functional also gave the harmonic vibrations (by finite differences), the dipoles, the Mayer bond orders and the Hirshfeld charges, whose free atoms are spherical, spin-restricted Hartree–Fock ones.", "energies": "Single points on those structures in def2-TZVPD, with no counterpoise correction. ωB97M-V is the main method, and each molecule has the spin that is lowest in it. Open shells are unrestricted, and so is a singlet saddle, pair's complex or molecule with a partly filled d shell, where ωB97X-D3(BJ) finds that lower. Those states were tested for stability only in that functional, from which the others start. The d⁰ molecules of Cr, Ru and Os were tested too, unless a doubt says otherwise, but are taken as open shells only where all four functionals prefer that by 8 kJ/mol or more, since exact exchange favours it. Other singlet molecules are restricted and untested. r²SCAN has no exact exchange, and usually puts barriers too low. Spin–orbit coupling is left out, but for the levels of free O, OH and halogen atoms, which are from separate first-order PBE0 runs in our DFT code.", "thermal_terms": "Ideal gases at 1 bar, of rigid rotors with unscaled harmonic vibrations, each in one conformer. The entropy of modes under about 100 cm⁻¹ is damped by Grimme's formula. All the methods share these terms.", "rates": "Transition-state theory from the free reactants over each saddle, with Eckart's tunnelling. That is in series with their meeting, as hard spheres 5 Å across, and with the products' parting, by detailed balance with such a meeting (or for a single product, with its falling apart at kT/h). They're forward rates, in the limit of high pressure, with any complex in a steady state. An error of 10 kJ/mol changes one eightfold at 300 °C. The shared entropies' error can be tenfold too, and isn't in the spread."}, "known_errors": ["Against measurements on small molecules, ωB97M-V missed three of our five marks. Its reaction enthalpies are off by 7 kJ/mol on average (8%) in 27 cases with no transition metal, which passed, and by 20 (24%) in 14 with one, which missed. Its 16 rates of abstraction are off threefold on average, which passed. Its 12 other rates are off twentyfold, and their changes between like cases by 106%, which missed. The worst are its only two of transition metals: Ti(NMe2)4 with NH3 is ten million times too slow, for no known reason, and Fe(CO)4 with H2, which changes spin, 20,000 times too fast. Its 20 activation energies are off by 7 kJ/mol (42%), which missed. In that order CCSD(T), which lacks that Ti case, is off by 6%, 16%, elevenfold, eightfold and 21%. Four more cases have no calculated rate. Nearly all the rates are of silanes and germanes, and none is of Mo, W, Ru, Rh or Ir, nor of an exchange between centres, a silylation, an addition to an oxo or a transfer of O.", "In 47 random cases with a rate, most of them small, a separate search from other random starts gave one over ten times higher in 1 (2%), by 300,000 times, and over ten times lower in 2.", "DFT refines only the potential's lowest saddle for a stage, unless that fails. ", "No site's model was checked against a measurement on a surface. So a small difference between two sites may be chance."], "molecules": {"Hf(CH3O)3Cp": {"spin": "singlet", "reacting_bonds": ["Hf–O 1.94 Å, order 1.02"], "charges_e": ["Hf +0.73"], "dipole_D": 1.52, "symmetry_number": 1}, "SiH3NHSiH3": {"spin": "singlet", "reacting_bonds": ["H–N 1.01 Å, order 0.91"], "dipole_D": 0.92, "symmetry_number": 2}, "Hf(N(SiH3)2)(CH3O)2Cp": {"spin": "singlet", "reacting_bonds": ["Hf–N 2.08 Å, order 0.83"], "charges_e": ["Hf +0.71"], "dipole_D": 2.88, "symmetry_number": 1}, "CH3OH": {"spin": "singlet", "reacting_bonds": ["H–O 0.96 Å, order 0.98"], "dipole_D": 1.78, "symmetry_number": 1}}, "reaction_enthalpy_at_298_K_kJ_mol": {"ωB97M-V": 34.8, "PW6B95-D3(BJ)": 33.4, "PBE0-D3(BJ)": 32.3, "r²SCAN-D4": 37.5, "range": "5.2 kJ/mol, 15% of their mean size", "signs": "agree"}, "of_which_zero_point_kJ_mol": 2.1, "reaction_entropy_at_298_K_J_mol_K": -24.5, "ωB97M-V_reaction_free_energy_at_1_bar_kJ_mol": {"100 °C": 43.5, "200 °C": 45.2, "300 °C": 46.7, "400 °C": 48.2}, "paths": [{"whole_spin": "singlet", "tries": 200, "path": "The lowest found. A lower one may exist.", "stages": [{"saddle_between": "the reactants' complex and the products' complex, by descents on the potential, whose saddle is like this one", "imaginary_mode_cm-1": "1034i", "enthalpy_over_the_free_reactants_at_298_K_kJ_mol": {"ωB97M-V": 19.2, "PW6B95-D3(BJ)": 23.2, "PBE0-D3(BJ)": 15.8, "r²SCAN-D4": 14.5, "range": "8.7 kJ/mol, 48% of their mean size", "signs": "agree"}, "of_which_zero_point_kJ_mol": -1.3, "entropy_at_298_K_J_mol_K": -215.5, "parting": ["Hf–O 2.19 Å, order 0.56", "H–N 1.28 Å, order 0.43"], "forming": ["Hf–N 2.34 Å, order 0.47", "H–O 1.22 Å, order 0.47"], "charge_on_the_first_reactants_atoms_e": 0.09, "structure_Å": "Hf 0.00 0.00 0.00; C 0.12 -0.07 3.21; H -0.69 -0.79 3.44; H -0.27 0.95 3.44; H 0.96 -0.27 3.89; O 0.53 -0.16 1.88; C 2.93 1.13 -0.11; H 3.04 0.96 0.98; H 3.84 0.75 -0.61; H 2.88 2.22 -0.28; O 1.79 0.49 -0.60; C 0.91 -1.68 -2.67; H 0.49 -1.96 -3.65; H 1.44 -2.56 -2.26; H 1.65 -0.88 -2.80; O -0.12 -1.25 -1.80; C -0.70 2.31 -0.62; H 0.09 2.97 -1.00; C -1.51 1.45 -1.39; H -1.46 1.31 -2.47; C -2.37 0.75 -0.50; H -3.11 0.01 -0.79; C -2.08 1.19 0.82; H -2.56 0.82 1.73; C -1.05 2.15 0.75; H -0.58 2.65 1.59; Si -2.46 -2.55 0.69; H -2.55 -3.96 1.17; H -2.99 -1.68 1.76; H -3.33 -2.40 -0.51; N -0.83 -2.17 0.28; H -0.54 -2.01 -0.95; Si 0.44 -3.04 1.08; H 1.74 -2.46 0.63; H 0.34 -2.98 2.56; H 0.42 -4.47 0.68"}], "lowest_complexes_found": [{"what": "the reactants' complex", "enthalpy_over_the_free_reactants_at_298_K_kJ_mol": {"ωB97M-V": -41.0, "PW6B95-D3(BJ)": -38.8, "PBE0-D3(BJ)": -31.2, "r²SCAN-D4": -32.1, "range": "9.8 kJ/mol, 27% of their mean size", "signs": "agree"}, "entropy_at_298_K_J_mol_K": -225.5, "parting": ["Hf–O 1.98 Å, order 0.96", "H–N 1.02 Å, order 0.90"], "forming": ["Hf–N 2.41 Å, order 0.30", "H–O 2.44 Å, order 0.00"], "charge_on_the_first_reactants_atoms_e": -0.02}]}], "rates": {"°C": [100, 200, 300, 400], "log10_rate_constant_cm3_per_molecule_and_s": {"ωB97M-V": [-20.3, -19.4, -18.8, -18.3], "PW6B95-D3(BJ)": [-20.8, -19.8, -19.2, -18.6], "PBE0-D3(BJ)": [-19.8, -19.0, -18.5, -18.1], "r²SCAN-D4": [-19.6, -18.9, -18.4, -18.0], "range": [1.2, 0.9, 0.8, 0.6]}, "ωB97M-V_log10_chance_per_collision": [-10.7, -9.9, -9.3, -8.9], "ωB97M-V_limited_at_300_°C_by": "a saddle", "ωB97M-V_tunnelling_factor_at_the_highest_saddle": [1.0, 1.0, 1.0, 1.0]}, "run_times": ["search over shapes, conformers and spins, with the learned potential OrbMol-v2, 2 runs (26 to 30 atoms): 107 to 138 s each on 16 vCPUs (AMD EPYC, Intel Xeon).", "ωB97X-D3(BJ) relaxations and vibrations, and single points in four functionals, in PySCF, 2 runs (26 to 30 atoms): 2,390 to 4,423 s each on 16 vCPUs (AMD EPYC).", "search over shapes, conformers and spins, with the learned potential OrbMol-v2, 2 runs (6 to 10 atoms): 12 to 15 s each on 4 vCPUs (AMD EPYC).", "ωB97X-D3(BJ) relaxations and vibrations, and single points in four functionals, in PySCF, 2 runs (6 to 10 atoms): 31 to 154 s each on 4 vCPUs (AMD EPYC, Intel Xeon).", "search for a reaction's path, with the learned potential OrbMol-v2, 2 runs (36 atoms): 2,210 to 2,431 s each on 16 vCPUs (AMD EPYC).", "ωB97X-D3(BJ) saddle search and vibrations, and single points in four functionals, in PySCF (36 atoms): 4,137 s on 32 vCPUs (Intel Xeon).", "ωB97X-D3(BJ) relaxation of a complex, its vibrations, and single points in four functionals, in PySCF (36 atoms): 6,009 s on 32 vCPUs (AMD EPYC)."]}